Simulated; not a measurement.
{"material": "P6₃/mmc Mg(0001) on R-3m B₆O(0001)", "family": "metals on semiconductors and insulators", "design": {"substrate": "B6O", "film": "Mg", "fit": 1}, "method": "One abrupt interface between two stoichiometric slabs in vacuum, at 0 K, with the film strained to the substrate. Indices are on the axes of each space group's standard setting. Each crystal was relaxed beforehand in r²SCAN+rVV10 in VASP. The learned potential PET-MAD ranked its faces and endings, and with D3 chose the arrangement, and but for magnetic metals and some other magnets set the film's thinning and inner displacements and each slab's far face, which DFT holds as they are. r²SCAN+rVV10 in our DFT code (PAW, 480 eV, dipole correction) relaxed up to 6 Å on each side of the interface, and the same atoms of each slab alone, for up to three pairs of endings. The values are those of the pair with the highest work of separation less the cost of its two cuts, which is the potential's less what the bare slabs gain in DFT. Band edges are those of the unstrained bulk crystals in HSE06, plus any spin–orbit shift from r²SCAN in VASP, lined up by the atoms' potentials in each slab's middle, and followed to the interface along any field there.", "check_against_measurements": {"summary": "The barriers were compared with published measurements on 249 pairs, whatever face was measured and with a pair's two barriers related by its measured gap, and were 0.45 eV off for electrons and 0.53 for holes (root mean square), with the largest misses on wide gaps. Their differences between two substrates under one metal beat predicting none, though for electrons only narrowly without the gaps of over 5 eV, but those between two metals on one substrate didn't: they were 0.44 eV off against 0.38, though 70% of those measured at 0.2 eV or more had the right sign. The works were compared with those of 62 pairs, mostly from liquid drops on ceramics or glass and then raised by 28% (the median by which the solid metals' calculated surface energies exceed their liquids' measured surface tensions), and were 0.76 J/m² too high on average, most of all on nitrides, SiC and diamond, and their differences were worse than predicting none (1.04 against 0.54 J/m²). The dipole is unchecked. Where two metals' barriers were calculated to differ by 0.65 eV or more, the measured difference was typically a third of that, so a ranking of metals is the calculation's, and may not hold in real contacts. The 25 electron barriers that were calculated at 0.6 eV or less, with 1.5 eV or more for holes, were 0.5 eV too low on average. About a fifth of the library was added after this comparison: most of its magnets, ordered alloys and semimetals, every crystal of over 24 atoms, and those with Pr, Nd or a noble gas. Eleven electron barriers with those metals, seven of them Cr's, were then 0.77 eV off, or 0.43 without Cr on BN, which was 2.2 eV too low. Three more were stopped unfinished.", "properties": {"electron barrier": {"bar": "missed, with an error in a change of substrate of 0.63 eV, against a bar of 0.40 and 1.31 for predicting no change", "least_change_taken_as_resolved": "0.65 eV"}, "hole barrier": {"bar": "missed, with an error in a change of substrate of 0.80 eV, against a bar of 0.40 and 1.71 for predicting no change", "least_change_taken_as_resolved": "0.8 eV"}}, "failed": {"a barrier's change between two metals on one substrate": "an error of 0.44 eV, against a bar of 0.40 and 0.38 for predicting no change", "work of separation": "an error in a change of 1.04 J/m², against a bar of 0.45 and 0.54 for predicting no change"}}, "known_limit": "Against measurements of liquid metals on crystals with a gap, this method's works of separation did worse than predicting no change. They are those of ideal, clean faces, and can be many times the measured ones, above all on diamond, SiC and nitrides.", "warnings": ["Nothing tests how far the two crystals would react in time, or whether this interface could be grown. Other faces, endings or oxygen contents can give very different values."], "caution": "Some of these results are doubtful; see the notes after them.", "substrate": {"formula": "B6O", "space_group": "R-3m", "lattice_lengths_A": [5.373, 5.373, 12.259], "face": "(0001)", "cells_in_the_ending": 1, "outer_planes_before_relaxing": "B₃, B₃O at 1.0 Å, B₃O at 1.8 Å, B₃ at 2.8 Å", "on_the_relaxed_bare_face": "each element's outermost atom lies at a depth of 0.0 Å for B and 0.8 Å for O", "hse06_gap_eV": 2.8, "r2scan_rvv10_gap_without_spin_orbit_coupling_eV": 2.11, "spin_orbit_coupling_included": false, "bare_ionisation_energy_eV": 7.45, "bare_electron_affinity_eV": 4.65}, "film": {"formula": "Mg", "space_group": "P6_3/mmc", "lattice_lengths_A": [3.142, 3.142, 5.236], "face": "(0001)", "cells_in_the_ending": 1, "outer_planes_before_relaxing": "Mg, Mg at 2.6 Å", "note": "The lattice lengths are the unstrained crystal's, and the bare levels the strained film's.", "bare_work_function_eV": 3.85}, "fit": "3 cells of Mg(0001) on 1 of B₆O(0001), with [01-10] along [11-20], in 25.0 Å² and 71 atoms; the film is strained by −1.3% and −1.3% in the plane and +0.7% along its normal", "values": {"electron_barrier_eV": 0.03, "hole_barrier_eV": 2.77, "work_of_separation_J_per_m2": 2.48, "shortest_distance_across_A": 2.3, "interface_dipole_eV": -0.83}, "standard_errors": {"electron_barrier_eV": 0.2, "hole_barrier_eV": 0.2, "interface_dipole_eV": 0.2}, "definitions": {"electron_barrier_eV": "The substrate's conduction edge less the Fermi level.", "hole_barrier_eV": "The Fermi level less the substrate's valence edge.", "work_of_separation_J_per_m2": "The energy to part the interface into two relaxed slabs, with the film still strained.", "shortest_distance_across_A": "The shortest distance between an atom of the substrate and one of the film.", "interface_dipole_eV": "How far joining raises the film's levels against the substrate's, from where a common vacuum level puts them.", "standard_errors": "Rough allowances for tied endings, a field in a slab, charge in r²SCAN's bands or a semimetal's gap on the k-mesh. They aren't statistical, and leave out the method's own error."}, "search": ["the learned potential PET-MAD, with D3's dispersion, relaxed 32 placings, and has a work of separation of 2.80 J/m² for this one", "B₆O ends, before relaxing and in one cell of its face, in B₃, B₃O at 1.0 Å, B₃O at 1.8 Å, B₃ at 2.8 Å", "Mg ends, before relaxing and in one cell of its face, in Mg, Mg at 2.6 Å"], "other_endings": [], "bonding": "shortest distance across 2.30 Å (Mg–B, the film's atom first); contacts within 1.17 times their covalent radii and 0.7 Å of both atoms' shortest: Mg–B 20.0 per nm² at 2.30–2.49 Å", "structure": {"cell_A": [[5.373, 0.0, 0.0], [-2.686, 4.653, 0.0], [0.0, 0.0, 40.32]], "symbols": "B B B O B B B B B B O B B B B B B O B B B B B B O B B B B B B O B B B B B B O B B B B B B O B B B B B B O B B B Mg Mg Mg Mg Mg Mg Mg Mg Mg Mg Mg Mg Mg Mg Mg", "substrate_atoms": 56, "positions_from_the_learned_potential_A": [[2.69, 2.49, 6.63], [1.87, 1.08, 6.63], [3.5, 1.08, 6.63], [0.0, 3.1, 7.37], [0.0, 4.55, 7.58], [-1.26, 2.38, 7.58], [1.26, 2.38, 7.59], [2.69, 3.2, 8.24], [1.26, 0.73, 8.24], [4.12, 0.73, 8.24], [0.0, 0.0, 8.53], [2.69, 0.53, 9.28], [3.57, 2.06, 9.28], [1.8, 2.06, 9.28], [0.0, 4.13, 10.58], [-0.89, 2.59, 10.58], [0.89, 2.59, 10.58], [0.0, 0.0, 11.42], [0.0, 1.47, 11.64], [1.41, 3.92, 11.64], [-1.41, 3.92, 11.64], [2.69, 0.08, 12.29], [3.96, 2.29, 12.29], [1.41, 2.29, 12.29], [2.69, 1.55, 12.52], [0.0, 2.07, 13.35], [0.89, 3.62, 13.35], [-0.89, 3.62, 13.35], [0.0, 1.03, 14.67], [1.8, 4.14, 14.67], [-1.8, 4.14, 14.67], [2.69, 1.55, 15.5], [2.69, 3.02, 15.73], [1.41, 0.82, 15.73], [3.96, 0.82, 15.73], [0.0, 1.63, 16.37], [1.27, 3.84, 16.37], [-1.27, 3.84, 16.37], [0.0, 3.1, 16.6], [2.69, 3.63, 17.43], [0.89, 0.51, 17.43], [4.48, 0.51, 17.43], [2.69, 2.58, 18.74], [1.79, 1.04, 18.75], [3.58, 1.04, 18.75], [-0.0, 3.1, 19.54], [-0.0, 4.57, 19.79], [-1.27, 2.37, 19.79], [1.27, 2.37, 19.8], [2.68, 3.17, 20.42], [1.28, 0.75, 20.44], [4.09, 0.75, 20.44], [-0.0, 0.0, 20.74], [2.68, 0.51, 21.51], [3.57, 2.07, 21.52], [1.8, 2.07, 21.52], [-0.01, 2.82, 33.69], [0.88, 1.27, 31.06], [-0.01, 2.82, 28.45], [0.8, 1.26, 25.82], [0.0, 2.96, 22.95], [2.67, 4.38, 33.69], [3.57, 2.82, 31.06], [2.67, 4.38, 28.45], [3.6, 2.89, 25.9], [2.7, 4.3, 22.91], [2.67, 1.27, 33.69], [0.88, 4.37, 31.06], [2.67, 1.27, 28.45], [0.92, 4.3, 25.84], [2.71, 1.34, 23.62]], "relaxed_positions_A": [[2.69, 2.49, 6.63], [1.87, 1.08, 6.63], [3.5, 1.08, 6.63], [0.0, 3.1, 7.37], [0.0, 4.55, 7.58], [-1.26, 2.38, 7.58], [1.26, 2.38, 7.59], [2.69, 3.2, 8.24], [1.26, 0.73, 8.24], [4.12, 0.73, 8.24], [0.0, 0.0, 8.53], [2.69, 0.53, 9.28], [3.57, 2.06, 9.28], [1.8, 2.06, 9.28], [0.0, 4.13, 10.58], [-0.89, 2.59, 10.58], [0.89, 2.59, 10.58], [0.0, 0.0, 11.42], [0.0, 1.47, 11.64], [1.41, 3.92, 11.64], [-1.41, 3.92, 11.64], [2.69, 0.08, 12.29], [3.96, 2.29, 12.29], [1.41, 2.29, 12.29], [2.69, 1.55, 12.52], [0.0, 2.07, 13.35], [0.89, 3.62, 13.35], [-0.89, 3.62, 13.35], [0.0, 1.03, 14.67], [1.8, 4.14, 14.67], [-1.8, 4.14, 14.67], [2.69, 1.55, 15.5], [2.69, 3.02, 15.73], [1.41, 0.82, 15.73], [3.96, 0.82, 15.73], [0.0, 1.63, 16.37], [1.27, 3.84, 16.37], [-1.27, 3.84, 16.37], [0.0, 3.1, 16.6], [2.69, 3.62, 17.43], [0.89, 0.51, 17.43], [4.48, 0.51, 17.43], [2.69, 2.58, 18.76], [1.79, 1.03, 18.77], [3.58, 1.03, 18.77], [0.0, 3.1, 19.57], [0.0, 4.57, 19.83], [-1.27, 2.37, 19.83], [1.27, 2.37, 19.83], [2.69, 3.17, 20.46], [1.28, 0.75, 20.48], [4.09, 0.75, 20.48], [-0.0, -0.0, 20.75], [2.69, 0.51, 21.51], [3.57, 2.08, 21.53], [1.79, 2.08, 21.53], [-0.1, 2.59, 33.86], [0.79, 1.03, 31.23], [-0.11, 2.59, 28.62], [0.77, 1.11, 25.96], [-0.0, 2.9, 22.98], [2.58, 4.14, 33.86], [3.48, 2.58, 31.23], [2.58, 4.14, 28.62], [3.53, 2.7, 26.06], [2.67, 4.21, 23.21], [2.58, 1.03, 33.86], [0.79, 4.13, 31.23], [2.58, 1.03, 28.62], [0.84, 4.14, 25.99], [2.67, 1.23, 23.69]], "largest_force_eV_per_A": 0.034}, "notes_on_the_results": {"warnings": ["Alone, the slab of B₆O has states deep in its gap, as a face that isn't fully reconstructed does. Its bare levels, the dipole and the work may therefore be far from a real surface's, and so may the line-up where the crystals hardly bond.", "The Fermi level has reached r²SCAN's own conduction band, whose carriers hold it back, so the barriers are less sure. The edges are read just behind the relaxed atoms."]}, "run_times": ["structure search with the learned potential PET-MAD and D3 (71 atoms): 199 s on 16 vCPUs (AMD EPYC).", "r²SCAN+rVV10 potentials and edges of a bulk crystal in our DFT code (14 atoms): 4 s on 16 vCPUs (AMD EPYC).", "HSE06 band edges of a bulk crystal in our DFT code (14 atoms): 8 s on 16 vCPUs (Intel Xeon).", "r²SCAN+rVV10 relaxation of a slab in our DFT code, 3 runs (15 to 71 atoms): 12 to 109 s each on 16 vCPUs (AMD EPYC).", "r²SCAN+rVV10 single point of a slab in our DFT code, 3 runs (15 to 71 atoms): 9 to 74 s each on 16 vCPUs (AMD EPYC)."]}